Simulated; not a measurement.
{"series": "Pairs of Ca on a site of Zr with a defect on a site of Zr in monoclinic ZrO2, at the charge -2", "what_changes": "the partner", "about": "These values are gathered from the members' own records, and the series may have further members that aren't given here. A pair of members is compared in the methods that have both. The methods disagree on it if two put it in opposite orders, each by more than any stated margin, and it's otherwise too close to tell if one is within that margin. Signs are counted likewise. A percentage is null where the mean size is within the margin. Agreement between methods doesn't show that they're right.", "quantities": [{"quantity": "the relaxation volume with the Fermi level tied to the valence band's edge, in Å³", "methods_and_checks": ["Plane-wave PAW DFT, from supercells' stresses, with each method on its own lattice. Against measurements, and as a share of their mean size, HSE06 missed the volumes of 12 dopants in Si, Ge, GaAs and diamond by 20% on average, the pressure shifts of 16 levels in Si, Ge, GaAs and InP by 19%, and the traceless dipoles of 6 defects in Si and diamond by 26%, with every clear sign right. Most of those levels' shifts are largely the band's own. No other host was checked, and so no oxide or nitride."], "members": [{"member": "Ge on a site of Zr", "HSE06": 4.0, "DD-r²SCAN": 6.5, "r²SCAN": 6.6}, {"member": "Nb on a site of Zr", "HSE06": 5.0, "DD-r²SCAN": 6.8, "r²SCAN": 6.4}, {"member": "Si on a site of Zr", "HSE06": 7.6, "DD-r²SCAN": 11.4, "r²SCAN": 11.2}, {"member": "Ta on a site of Zr", "HSE06": 4.8, "DD-r²SCAN": 6.7, "r²SCAN": 6.0}, {"member": "Ti on a site of Zr", "HSE06": 4.2, "DD-r²SCAN": 6.4, "r²SCAN": 5.8}], "agreement": {"margin": 0.7, "all methods": {"on_each_member's_sign": {"agree": 5, "disagree": 0}, "on_each_pair's_order": {"agree": 4, "disagree": 0, "too_close_to_tell": 6}}, "DD-r²SCAN against HSE06": {"on_each_member's_sign": {"agree": 5, "disagree": 0}, "on_each_pair's_order": {"agree": 4, "disagree": 0, "too_close_to_tell": 6}, "mean_difference": 2.44, "mean_absolute_difference_as_percent_of_the_mean_size": 47.7, "mean_absolute_difference_in_changes_between_members_as_percent_of_their_mean_size": 57.5}, "r²SCAN against HSE06": {"on_each_member's_sign": {"agree": 5, "disagree": 0}, "on_each_pair's_order": {"agree": 4, "disagree": 0, "too_close_to_tell": 6}, "mean_difference": 2.08, "mean_absolute_difference_as_percent_of_the_mean_size": 40.6, "mean_absolute_difference_in_changes_between_members_as_percent_of_their_mean_size": 75.0}}}]}